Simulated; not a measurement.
{"formula": "Li4Re3O8", "space_group": "R-3m", "property": "altermagnetism and spin splitting", "method": {"name": "r²SCAN", "program": "dft", "known_error": "Its classing of a given order agreed with a second analysis for all 137 antiferromagnets in our tests, so it is as sure as the calculated order and structure."}, "notes": ["These values belong to the calculated collinear order, which may well not be the real one, and another order would have others.", "The values leave out spin–orbit coupling.", "The remaining notes are on the crystal's structure and ground state.", "With spin–orbit coupling a gap in r²SCAN is usually too narrow, so it needn't be nearer the real one than the gap without.", "The magnetic orders were compared without spin–orbit coupling, which is strong on Re, and can change which is lowest.", "r²SCAN can choose the wrong magnetic order, or give one to a crystal that really has none."], "caution": "The crystal's structure or ground state is in some doubt; see the notes after the results.", "values": {"is_altermagnet": false, "largest_spin_moment_within_a_sphere_μB": 0.49, "best_other_order_less_best_altermagnet_meV_per_magnetic_atom": -2.7}, "structure": {"cell": {"a": 5.688, "c": 32.018}, "sites": [["Li", "3a", 0, 0, 0], ["Li", "3b", 0, 0, 0.5], ["Li", "6c", 0, 0, 0.1742], ["Li", "6c", 0, 0, 0.2442], ["Li", "6c", 0, 0, 0.3139], ["Re", "18h", 0.1478, 0.8522, 0.584], ["O", "6c", 0, 0, 0.114], ["O", "6c", 0, 0, 0.3715], ["O", "18h", 0.1627, 0.8373, 0.4572], ["O", "18h", 0.1639, 0.8361, 0.95]], "relaxed_in": "r²SCAN", "starting_structure": "a guess, made by putting other elements into another crystal's structure, and relaxing or resizing it with learned potentials"}, "ground_state": {"method": "r²SCAN", "program": "dft", "energy_above_hull_meV_per_atom": 33, "magnetic_order": "antiferromagnetic"}, "notes_on_the_results": {"notes": ["In the calculated order, spins are opposed in 2/3 of the Re–Re pairs at 2.52 Å and in 2/3 at 3.17 Å. The real crystal's pattern can be another.", "It isn't an altermagnet, since a translation takes one spin's atoms to the other's, which makes the two spins' bands the same at every k-point. Of the orders that were searched, the best altermagnet lies 2.7 meV per Re higher. That compares the best order of each sort on the structure and k-points of the search's rougher runs, and so leaves out what each gains by relaxing.", "The remaining notes are on the crystal's structure and ground state.", "In its magnetic order, a distortion strains the crystal by up to 0.5% and shifts atoms by up to 0.03 Å, which is averaged out in the structure that is given.", "The ground state's band edges weren't searched for again with spin–orbit coupling, so its gap with that may be too wide.", "Without a U, the gap in r²SCAN of a compound with moments on an open d shell can be several times too narrow."]}}